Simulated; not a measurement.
{"material": "a (111) superlattice of perovskite CaTiO₃ and CaHfO₃, with 2 and 2 planes of cations in turn, stress-free", "wanted": "its energy against competing phases", "series": ["a (111) superlattice of perovskite CaTiO₃ and another oxide, with 2 and 2 planes of cations in turn, stress-free: that oxide changes", "a (111) superlattice of perovskite CaTiO₃ and CaHfO₃, stress-free: the number of planes of each changes"], "method": "Plane-wave PAW DFT in VASP 6.6.1 (a patched build, r10), at 0 K and without spin, in a neutral periodic cell, Ca₈Ti₄Hf₄O₂₄. It has a cutoff of 600 eV, mostly the GW potentials, a correction for Pulay stress, and 8 k-points, moved a quarter of a step off Γ. The learned potential PET-MAD searched for distortions from 34 shaken starts, and PBEsol relaxed its lowest 2 minima and went on from the lowest. Each functional relaxed the atoms and the lattice itself, and went on downhill wherever a vibration at Γ was unstable, alone or with a strain, whose stiffness was taken from the learned potential. So only distortions with this cell's period were tried. Each other phase has its own search and relaxations, in a cell and on a k-mesh of its own. HSE06's energies are for the r²SCAN+rVV10 structures, as PBEsol's on a fine k-mesh plus the hybrid's change from it on a coarse one.", "definitions": "A formula unit is that of the undoped host, CaTiO₃, with its share of any added or missing atoms. Energies have no zero-point or thermal part, and no surfaces. A cell's framework is the bonds of the cations on Ti's sites, up to 1.3 times each one's mean length. The cell counts as its phase while it keeps most of the ideal framework's bonds, gains few others, and keeps roughly its shape, so it may be tilted, distorted, or rebuilt around a dopant. Coordinations are Hoppe's effective ones. Other compounds of these elements, which weren't tried, may lie lower.", "known_errors": ["These energies have no check against measurements for such oxides.", "No superlattice has a check against measurements.", "In four cases, finer k-meshes moved these energies by up to 1.5 meV per formula unit (6% of that difference), and HSE06's by up to 4 meV (1% of that one).", "The learned potential slightly favours polar forms. Of the first 135 cells that were searched again from another seed, two ended lower, by 1 and 4 meV per formula unit. "], "a_formula_unit_could_split_into": {"perovskite CaTiO₃": 0.5, "perovskite CaHfO₃": 0.5}, "its energy over the compounds into which it could split, in meV per formula unit": {"r²SCAN+rVV10": 67.4, "PBEsol": 65.6, "LDA": 68.4, "HSE06": 70.7, "methods_agree_on_the_sign": "yes"}, "each_phase_in_r²SCAN+rVV10": {"perovskite": {"space_group": "Pc", "a_b_c_A": [3.9, 3.9, 3.887], "volume_per_formula_unit_A3": 59.11, "mean_bond_A_and_coordination": {"Ca": [2.45, 7.0], "Ti": [1.971, 6.0], "Hf": [2.064, 6.0]}, "framework's_bonds": {"ideal": 48, "lost": 0, "new": 0}, "largest_shift_from_an_ideal_site_A": 0.66, "HSE06_gap_eV": 4.51}, "perovskite CaTiO₃": {"space_group": "Pnma", "a_b_c_A": [3.813, 3.813, 3.802], "volume_per_formula_unit_A3": 55.25, "mean_bond_A_and_coordination": {"Ca": [2.462, 7.7], "Ti": [1.953, 6.0]}, "framework's_bonds": {"ideal": 24, "lost": 0, "new": 0}, "largest_shift_from_an_ideal_site_A": 0.44, "HSE06_gap_eV": 3.97}, "perovskite CaHfO₃": {"space_group": "Pnma", "a_b_c_A": [3.98, 3.98, 3.971], "volume_per_formula_unit_A3": 62.87, "mean_bond_A_and_coordination": {"Ca": [2.443, 6.4], "Hf": [2.079, 6.0]}, "framework's_bonds": {"ideal": 24, "lost": 0, "new": 0}, "largest_shift_from_an_ideal_site_A": 0.62, "HSE06_gap_eV": 6.17}}, "run_times": ["a search with the learned potential PET-MAD, 3 runs (20 to 40 atoms): 56 to 145 s each on 16 vCPUs (AMD EPYC, Intel Xeon).", "PBEsol relaxation in VASP, 3 runs (40 atoms): 370 to 467 s each on 32 vCPUs (AMD EPYC, Intel Xeon).", "PBEsol forces on displaced atoms in VASP, 7 runs (40 atoms): 1,212 to 2,450 s each on 32 vCPUs (AMD EPYC, Intel Xeon).", "r²SCAN+rVV10 relaxation in VASP (40 atoms): 1,038 s on 32 vCPUs (Intel Xeon).", "PBEsol permittivity and Born charges by perturbation theory in VASP, 2 runs (40 atoms): 1,937 to 3,098 s each on 32 vCPUs (AMD EPYC, Intel Xeon).", "r²SCAN+rVV10 forces on displaced atoms in VASP, 4 runs (40 atoms): 934 to 1,773 s each on 32 vCPUs (AMD EPYC, Intel Xeon).", "r²SCAN+rVV10 relaxation under constant forces in VASP, 2 runs (40 atoms): 1,096 to 1,350 s each on 32 vCPUs (AMD EPYC, Intel Xeon).", "r²SCAN+rVV10 levels on a fine mesh in VASP (40 atoms): 599 s on 32 vCPUs (Intel Xeon).", "PBEsol relaxation under constant forces in VASP, 2 runs (40 atoms): 324 to 327 s each on 32 vCPUs (AMD EPYC, Intel Xeon).", "PBEsol levels on a fine mesh in VASP, 2 runs (40 atoms): 361 to 666 s each on 32 vCPUs (AMD EPYC, Intel Xeon).", "LDA relaxation in VASP (40 atoms): 530 s on 32 vCPUs (AMD EPYC).", "LDA forces on displaced atoms in VASP, 2 runs (40 atoms): 634 to 964 s each on 32 vCPUs (Intel Xeon).", "LDA permittivity and Born charges by perturbation theory in VASP (40 atoms): 3,009 s on 32 vCPUs (Intel Xeon).", "LDA relaxation under constant forces in VASP, 2 runs (40 atoms): 365 s each on 32 vCPUs (AMD EPYC).", "LDA levels on a fine mesh in VASP (40 atoms): 700 s on 32 vCPUs (AMD EPYC).", "HSE06 single point in VASP, 3 runs (20 to 40 atoms): 391 to 1,751 s each on 32 vCPUs (AMD EPYC).", "dielectric-dependent hybrid single point in VASP (40 atoms): 2,293 s on 32 vCPUs (AMD EPYC).", "PBEsol relaxation in VASP, 4 runs (20 atoms): 103 to 194 s each on 16 vCPUs (AMD EPYC, Intel Xeon).", "PBEsol forces on displaced atoms in VASP, 4 runs (20 atoms): 459 to 638 s each on 16 vCPUs (AMD EPYC, Intel Xeon).", "r²SCAN+rVV10 relaxation in VASP, 2 runs (20 atoms): 630 to 703 s each on 16 vCPUs (AMD EPYC).", "PBEsol permittivity and Born charges by perturbation theory in VASP, 2 runs (20 atoms): 519 to 872 s each on 16 vCPUs (AMD EPYC).", "r²SCAN+rVV10 forces on displaced atoms in VASP, 5 runs (20 atoms): 498 to 1,066 s each on 16 vCPUs (AMD EPYC, Intel Xeon).", "LDA relaxation in VASP, 2 runs (20 atoms): 141 to 231 s each on 16 vCPUs (AMD EPYC).", "LDA forces on displaced atoms in VASP, 4 runs (20 atoms): 151 to 623 s each on 16 vCPUs (AMD EPYC).", "PBEsol levels on a fine mesh in VASP, 2 runs (20 atoms): 107 to 204 s each on 16 vCPUs (AMD EPYC, Intel Xeon)."]}